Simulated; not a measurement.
{"formula": "YZn3N3", "space_group": "P6_3/mmc", "property": "band gap", "method": {"name": "HSE06, without phonons or spin–orbit coupling, but for the values that name the coupling", "program": "dft", "known_error": "In our tests on 150 semiconductors to which it gave 1 to 4 eV, HSE06 missed the measured gap by 0.3 eV on average, and was up to about 1 eV too narrow in ionic ones."}, "structure": {"cell": {"a": 3.4, "c": 17.219}, "sites": [["Y", "2a", 0, 0, 0], ["Zn", "2c", "1/3", "2/3", 0.25], ["Zn", "4f", "1/3", "2/3", 0.6329], ["N", "2d", "1/3", "2/3", 0.75], ["N", "4f", "1/3", "2/3", 0.0803]], "relaxed_in": "r²SCAN", "starting_structure": "a guess, made by putting other elements into a structure that a learned potential had relaxed, and scaling its cell"}, "values": {"band_gap_eV": 1.85, "gap_type": "direct", "valence_top_at": "Γ", "conduction_bottom_at": "Γ", "least_direct_gap_eV": 1.85, "band_gap_with_spin_orbit_eV": 1.83}, "ground_state": {"method": "r²SCAN", "program": "dft", "energy_above_hull_meV_per_atom": 0, "band_gap_eV": 0.94, "magnetic_order": "none"}, "notes_on_the_results": {"notes": ["The gap with spin–orbit coupling is HSE06's, less the 0.02 eV that the coupling takes from the gap in r²SCAN on this structure."]}, "run_times": {"this_property": ["HSE06 single point (14 atoms, 128 k-points): 33 s on 16 vCPUs (Intel Xeon).", "r²SCAN+SOC single point with band energies (14 atoms, 128 k-points, with a search for the band edges): 49 s on 16 vCPUs (AMD EPYC).", "Together these used 22 vCPU-minutes.", "Of these, the runs added for a study of the band edges with spin–orbit coupling used 13 vCPU-minutes."]}}